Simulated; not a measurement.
{"formula": "LaBiGeO5", "space_group": "Pbca", "property": "band gap", "method": {"name": "HSE06, without phonons or spin–orbit coupling, but for the values that name the coupling", "program": "dft", "known_error": "In our tests on 56 compounds of Tl, Pb or Bi, HSE06 without spin–orbit coupling missed the measured gap by 0.5 eV on average, and was usually too wide."}, "notes": ["HSE06's band edges were sought on its k-mesh, at points where the ground state's bands lie at or near their edges, and where its own levels pointed to a narrower gap. So a place that symmetry doesn't fix is usually taken from those bands, and is only rough.", "The change that spin–orbit coupling makes to the gap is from HSE06 made self-consistent with it.", "HSE06's band edges weren't searched for again with the coupling, so its gap with that may really be narrower.", "In our tests on 16 gaps under 4 eV, HSE06 with the coupling was 0.2 eV narrower than measured on average, and it can be 1 eV narrower in an ionic crystal.", "Coordinates of k are in the reciprocal axes of the conventional cell."], "caution": "The crystal's structure or ground state is in some doubt; see the notes after the results.", "values": {"band_gap_eV": 4.84, "gap_type": "indirect", "valence_top_at": "near k = (0.33, 0, 0)", "conduction_bottom_at": "Γ", "least_direct_gap_eV": 4.91, "least_direct_gap_at": "Γ", "band_gap_with_spin_orbit_eV": 4.49, "least_direct_gap_with_spin_orbit_eV": 4.55}, "structure": {"cell": {"a": 5.542, "b": 15.465, "c": 11.601}, "sites": [["La", "8c", 0.0102, 0.0531, 0.1402], ["Bi", "8c", 0.0526, 0.7406, 0.1539], ["Ge", "8c", 0.0111, 0.1016, 0.5926], ["O", "8c", 0.0636, 0.1986, 0.671], ["O", "8c", 0.1216, 0.5233, 0.8196], ["O", "8c", 0.1726, 0.6307, 0.0256], ["O", "8c", 0.2006, 0.5704, 0.5436], ["O", "8c", 0.2435, 0.1569, 0.2628]], "relaxed_in": "r²SCAN", "starting_structure": "a guess, made by putting other elements into another crystal's structure, and relaxing or resizing it with learned potentials"}, "ground_state": {"method": "r²SCAN", "program": "dft", "energy_above_hull_meV_per_atom": 0, "band_gap_eV": 4.06, "band_gap_with_spin_orbit_eV": 3.72, "magnetic_order": "none"}, "notes_on_the_results": {"notes": ["The remaining notes are on the crystal's structure and ground state.", "The ground state's band edges weren't searched for again with spin–orbit coupling, so its gap with that may be too wide."]}, "run_times": {"this_property": ["HSE06 single point with band energies, 2 runs (64 atoms): 32 s (4 k-points, bands at 1 k-point) and 64 s (6 k-points, bands at 6 k-points) on 32 vCPUs.", "HSE06+SOC single point with band energies (64 atoms, 4 k-points, bands at 1 k-point): 3.9 min on 32 vCPUs (AMD EPYC).", "Together these used 3.0 vCPU-hours."]}}